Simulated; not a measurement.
{"property": "how strain changes a point defect's energies", "host": "zinc-blende GaSb", "formula": "GaSb", "defect": "Zn on a site of Ga paired with an interstitial H", "symbol": "Zn_Ga–H_i", "method": "Plane-wave PAW DFT, in a supercell of 256 sites with one k-point away from Γ, Gaussian smearing of 0.01 eV and no symmetry, at 0 K and without vibrations, dispersion or spin–orbit coupling. Each charge starts from its own lowest site, structure and spin, which a search of many sites, rebonded shapes and random moves had found in r²SCAN and HSE06, without strain and with an older build. HSE06 relaxed the atoms to 0.005 eV/Å without strain, and to 0.01 at each strain of the series. DD-r²SCAN and r²SCAN each moved the atoms again, without strain. Each method has its own lattice and elastic constants, and its cutoff's middle is 510 eV in HSE06, 570 eV in DD-r²SCAN and 570 eV in r²SCAN. DD-r²SCAN is a dielectric-dependent global hybrid on r²SCAN, whose 6.5% of exact exchange is the inverse of r²SCAN's optical permittivity. Each relaxed cell was searched for lower electronic states. A strained one starts from the unstrained structure and magnetic order, so another form may come lower under strain. Dipoles come from the stress less the perfect supercell's, averaged over the defect's own symmetry.", "known_error": "Against measurements, and as a share of their mean size, HSE06 missed the volumes of 12 dopants in Si, Ge, GaAs and diamond by 20% on average, the pressure shifts of 16 levels in Si, Ge, GaAs and InP by 19%, and the traceless dipoles of 6 defects in Si and diamond by 26%, with every clear sign right. Most of those levels' shifts are largely the band's own. No other host was checked, and so no oxide or nitride.", "definitions": "Strain and stress are positive in tension. The conventional cell's a lies along x and its b in the plane of x and y, and tensors are listed as xx, yy, zz, yz, xz and xy. The elastic dipole is minus the formation energy's slope in the strain, with the atoms' chemical potentials fixed. The relaxation volume is that energy's slope in the pressure, where 1 Å³ is 6.24 meV/GPa. It's the crystal's change of volume at a fixed number of sites. An atom's listed neighbours are only its nearest, and may leave out bonds that are over about a tenth longer. Under biaxial strain the crystal is a film on the named plane with a free face, and under uniaxial stress a bar along the named direction with free sides, both by linear elasticity. Slopes are for the printed orientation under each equivalent plane or direction. The series takes at each sign the one that lowers the energy most, as if the defect could turn.", "notes": ["At a biaxial strain of -2% in HSE06, the charge 0 may have changed its form, as an atom moved 0.33 Å."], "host_crystal": {"space_group": "F-43m", "a_b_c_Å": {"HSE06": [6.141, 6.141, 6.141], "DD-r²SCAN": [6.122, 6.122, 6.122], "r²SCAN": [6.132, 6.132, 6.132]}, "volume_per_atom_Å3": {"HSE06": 28.94, "DD-r²SCAN": 28.68, "r²SCAN": 28.82}, "bulk_modulus_GPa": {"HSE06": 54, "DD-r²SCAN": 55, "r²SCAN": 54}, "elastic_constants_in_HSE06_GPa": {"C11": 87, "C12": 37, "C44": 44}, "band_gap_eV": {"HSE06": 0.73, "DD-r²SCAN": 0.73, "r²SCAN": 0.42}, "gap_under_pressure_meV_per_GPa": {"HSE06": 152.6, "DD-r²SCAN": 144.9, "r²SCAN": 141.1}}, "states": [{"charge": 0, "net_spin_μB": 0, "structure_in_HSE06": {"point_group_within_0.04_Å": "3m", "in_words": "One Zn has 1 H at 1.85 Å and 3 Sb at 2.59 Å, and lies 0.51 Å from a site of Ga, which in the perfect crystal has 4 neighbours at a mean 2.66 Å. One H lies between the sites, with 1 Sb at 1.72 Å and 1 Zn at 1.85 Å. The host's other largest moves are Sb by 0.40 Å.", "nearest_atoms_Å": ["Zn -0.53 0.54 -0.54", "H 0.53 -0.53 0.54", "Sb 1.53 -1.53 1.53", "Sb -1.81 -1.32 -1.81", "Sb 1.32 1.81 -1.81", "Sb -1.81 1.81 1.32"]}, "Bader_charges_and_volumes_in_HSE06": "Zn +0.42 e and 18.8 Å³; H -0.36 e and 8.8 Å³; the perfect host's Ga +0.44 e and 20.6 Å³; the perfect host's Sb -0.44 e and 37.3 Å³", "elastic_dipole_eV": {"HSE06": [4.0, 4.0, 4.0, -0.4, 0.4, -0.4], "DD-r²SCAN": [3.8, 3.8, 3.8, -0.4, 0.4, -0.4], "r²SCAN": [3.6, 3.6, 3.6, -0.4, 0.4, -0.4]}, "relaxation_volume_Å3": {"HSE06": 11.8, "DD-r²SCAN": 10.9, "r²SCAN": 10.7}, "slopes_of_the_formation_energy": {"meV_per_%_of_biaxial_strain": {"(0 0 1), (0 1 0), (1 0 0)": {"HSE06": -46, "DD-r²SCAN": -43, "r²SCAN": -41}}, "meV_per_%_of_strain_under_uniaxial_stress": {"[1 1 0], [1 0 -1], [0 1 1]": {"HSE06": -18, "DD-r²SCAN": -17, "r²SCAN": -16}, "[1 -1 0], [0 1 -1], [1 0 1]": {"HSE06": -27, "DD-r²SCAN": -25, "r²SCAN": -24}}}}], "agreement_of_the_methods": "Each of the defect's volumes and slopes has 3 methods. Of the 4 that aren't close to zero, they agree on every sign, and their range is a median 10% of the largest size.", "series_in_HSE06": {"hydrostatic_pressure": {"volume_change_%": [-1.5, 0.0, 1.5], "pressure_GPa": [0.83, 0.0, -0.77], "band_gap_eV": [0.858, 0.734, 0.611], "charge_0": {"change_in_formation_energy_meV": [60, 0, -59], "mean_distance_from_Zn_to_its_1_nearest_H_Å": [1.838, 1.852, 1.867], "mean_distance_from_H_to_its_1_nearest_Sb_Å": [1.714, 1.718, 1.721]}}, "biaxial_strain_on_(0 0 1)_unless_another_is_named": {"strain_%": [-2.0, -1.0, 0.0, 1.0, 2.0], "stress_GPa": [-2.0, -0.96, 0.0, 0.9, 1.73], "volume_change_per_unit_strain": 1.16, "band_gap_eV": [0.836, 0.788, 0.734, 0.565, 0.399], "charge_0": {"change_in_formation_energy_meV": [79, 43, 0, -48, -99], "mean_distance_from_Zn_to_its_1_nearest_H_Å": [1.839, 1.842, 1.852, 1.866, 1.885], "mean_distance_from_H_to_its_1_nearest_Sb_Å": [1.719, 1.717, 1.718, 1.72, 1.725]}}, "uniaxial_stress_along_[1 1 0]_unless_another_is_named": {"strain_%": [-1.0, 0.0, 1.0], "stress_GPa": [-0.93, 0.0, 0.88], "volume_change_per_unit_strain": 0.56, "band_gap_eV": [0.717, 0.734, 0.654], "charge_0": {"direction": ["[1 1 0]", null, "[1 -1 0]"], "change_in_formation_energy_meV": [18, 0, -29], "mean_distance_from_Zn_to_its_1_nearest_H_Å": [1.852, 1.852, 1.868], "mean_distance_from_H_to_its_1_nearest_Sb_Å": [1.718, 1.718, 1.721]}}}, "run_times": ["HSE06 relaxation and search for lower states of the perfect supercell, in the DFT code (256 atoms): 140 s on one H200.", "HSE06 relaxation and search for lower states, in the DFT code (257 atoms): 178 s on one H100.", "HSE06 relaxations and searches for lower states under strain of the perfect supercell, in the DFT code, 4 runs (256 atoms): 261 to 527 s each on one H200.", "HSE06 relaxations and searches for lower states under strain, in the DFT code (257 atoms): 1,279 s on one H100.", "DD-r²SCAN relaxation and search for lower states of the perfect supercell, in the DFT code (256 atoms): 174 s on one H200.", "DD-r²SCAN relaxation and search for lower states, in the DFT code (257 atoms): 225 s on one H100.", "r²SCAN relaxation and search for lower states of the perfect supercell, in the DFT code (256 atoms): 449 s on 32 vCPUs (AMD EPYC).", "r²SCAN relaxation and search for lower states, in the DFT code (257 atoms): 1,122 s on 32 vCPUs (AMD EPYC 9755)."]}